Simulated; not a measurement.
{"material": "F-43m CdS(100) on Pnma Mg₂SiO₄(101)", "family": "junctions of semiconductors and insulators", "design": {"substrate": "Mg2SiO4", "film": "CdS F-43m", "fit": 1}, "method": "One abrupt interface between two stoichiometric slabs in vacuum, at 0 K, with the film strained to the substrate. Indices are on the axes of each space group's standard setting. Each crystal was relaxed beforehand in r²SCAN+rVV10 in VASP. The learned potential PET-MAD ranked its faces and endings, and with D3 chose the arrangement, and but for magnetic metals and some other magnets set the film's thinning and inner displacements and each slab's far face, which DFT holds as they are. r²SCAN+rVV10 in our DFT code (PAW, 480 eV, dipole correction) relaxed up to 6 Å on each side of the interface, and the same atoms of each slab alone, for up to three pairs of endings. The values are those of the pair with the highest work of separation less the cost of its two cuts, which is the potential's less what the bare slabs gain in DFT. Band edges are those of the unstrained bulk crystals in HSE06, plus any spin–orbit shift from r²SCAN in VASP, lined up by the atoms' potentials in each slab's middle, and followed to the interface along any field there.", "check_against_measurements": {"summary": "The valence offsets were compared with published measurements on 103 pairs, whatever face was measured, and the conduction offsets on 40, many of them derived from measured gaps. They were 0.91 and 0.93 eV off (root mean square). Half of the valence offsets were within 0.38 eV, but 19 missed by over 1 eV, and the worst by 3.9 eV. Sorted afterwards, those with a face that is said to be made neutral by a partly filled plane, or with a warning of a field, did no better than predicting no change, and those with a gap of over 6 eV were about 1.2 eV off. The work and the dipole are unchecked. About a fifth of the library was added after this comparison: most of its magnets, ordered alloys and semimetals, every crystal of over 24 atoms, and those with Pr, Nd or a noble gas.", "properties": {"valence offset": {"bar": "missed, with a mean error in a change of 0.92 eV, against a bar of 0.35 and 1.76 for predicting no change", "least_change_taken_as_resolved": "0.95 eV"}, "conduction offset": {"bar": "missed, with a mean error in a change of 0.70 eV, against a bar of 0.35 and 1.42 for predicting no change", "least_change_taken_as_resolved": "0.95 eV"}}}, "known_limit": "Our DFT code often warns that a k-mesh, which is shifted off Γ, lacks the crystal's symmetry. For 107 bulk crystals with that warning, the HSE06 gaps were within 0.1 eV of VASP's. Its effect on the slabs is untested.", "warnings": ["Only those faces of Mg₂SiO₄ that have small cells were tried, so it may have one of lower energy.", "Nothing tests how far the two crystals would react in time, or whether this interface could be grown. Other faces, endings or oxygen contents can give very different values."], "caution": "Some of these results are doubtful; see the notes after them.", "substrate": {"formula": "Mg2SiO4", "space_group": "Pnma", "lattice_lengths_A": [10.116, 5.941, 4.739], "face": "(101)", "cells_in_the_ending": 1, "outer_planes_before_relaxing": "Mg₂, O₃ at 0.5 Å, Mg₂O at 1.1 Å, SiO₂ at 1.4 Å (the cut goes through a plane of Mg₄, and leaves it partly filled, with Mg₂)", "on_the_relaxed_bare_face": "each element's outermost atom lies at a depth of 0.0 Å for Mg, 0.1 Å for O and 0.9 Å for Si", "hse06_gap_eV": 6.78, "r2scan_rvv10_gap_without_spin_orbit_coupling_eV": 5.67, "spin_orbit_coupling_included": false, "bare_ionisation_energy_eV": 6.37, "bare_electron_affinity_eV": -0.42}, "film": {"formula": "CdS", "space_group": "F-43m", "lattice_lengths_A": [5.862, 5.862, 5.862], "face": "(100)", "cells_in_the_ending": 2, "outer_planes_before_relaxing": "Cd, S₂ at 1.5 Å, Cd₂ at 2.9 Å", "on_the_relaxed_bare_face": "each element's outermost atom lies at a depth of 0.0 Å for Cd and 0.2 Å for S", "note": "The lattice lengths are the unstrained crystal's, and the bare levels the strained film's.", "hse06_gap_eV": 2.11, "r2scan_rvv10_gap_without_spin_orbit_coupling_eV": 1.5, "spin_orbit_coupling_included": true, "bare_ionisation_energy_eV": 6.13, "bare_electron_affinity_eV": 4.02}, "fit": "4 cells of CdS(100) on 1 of Mg₂SiO₄(101), with [010] along [010], in 66.4 Å² and 204 atoms; the film is strained by +1.3% and −4.7% in the plane and +2.7% along its normal", "values": {"valence_offset_eV": 1.36, "conduction_offset_eV": -3.31, "work_of_separation_J_per_m2": 1.33, "shortest_distance_across_A": 2.12, "interface_dipole_eV": 1.13, "alignment": "straddling (type I), with the lower conduction edge in CdS and the higher valence edge in CdS"}, "standard_errors": {}, "definitions": {"valence_offset_eV": "The film's valence edge less the substrate's.", "conduction_offset_eV": "The film's conduction edge less the substrate's.", "work_of_separation_J_per_m2": "The energy to part the interface into two relaxed slabs, with the film still strained.", "shortest_distance_across_A": "The shortest distance between an atom of the substrate and one of the film.", "interface_dipole_eV": "How far joining raises the film's levels against the substrate's, from where a common vacuum level puts them."}, "search": ["the learned potential PET-MAD, with D3's dispersion, relaxed 32 placings of 2 pairs of endings, and has a work of separation of 1.36 J/m² for this one", "Mg₂SiO₄ ends, before relaxing and in one cell of its face, in Mg₂, O₃ at 0.5 Å, Mg₂O at 1.1 Å, SiO₂ at 1.4 Å (the cut goes through a plane of Mg₄, and leaves it partly filled, with Mg₂)", "CdS(100) is made neutral by a partly filled outer plane, and ends, before relaxing and in 2 cells of its face, in Cd, S₂ at 1.5 Å, Cd₂ at 2.9 Å"], "other_endings": ["in the same DFT with CdS ending in S, Cd₂ at 1.5 Å, S₂ at 2.9 Å, which ranks 0.51 J/m² behind: valence offset +0.52 eV, conduction offset −4.15 eV, dipole +2.00 eV and work of separation 1.12 J/m², with a bare ionisation energy of 7.85 eV for CdS and Cd–O nearest across (its joined cell's furthest atom, of Cd, moved 0.97 Å)"], "bonding": "shortest distance across 2.12 Å (Cd–O, the film's atom first); contacts within 1.17 times their covalent radii and 0.7 Å of both atoms' shortest: Cd–O 4.5 per nm² at 2.12–2.35 Å, S–Mg 3.0 per nm² at 2.47–2.55 Å", "structure": {"cell_A": [[5.941, 0.0, 0.0], [0.0, 11.171, 0.0], [0.0, 0.0, 57.6]], "symbols": "Mg Mg O O O O Mg Mg O O Si O O Si Si O O Si O O Mg Mg O O O O Mg Mg Mg Mg O O O O Mg Mg O O Si O O Si Si O O Si O O Mg Mg O O O O Mg Mg Mg Mg O O O O Mg Mg O O Si O O Si Si O O Si O O Mg Mg O O O O Mg Mg Mg Mg O O O O Mg Mg O O Si O O Si Si O O Si O O Mg Mg O O O O Mg Mg Mg Mg O O O O Mg Mg O O Si O O Si Si O O Si O O Mg Mg O O O O Mg Mg Cd S S Cd Cd S S Cd Cd S S Cd Cd S S Cd Cd S S Cd Cd S S Cd Cd S S Cd Cd S S Cd Cd S S Cd Cd S S Cd Cd S S Cd Cd S S Cd Cd S S Cd Cd S S Cd Cd S S Cd Cd S S Cd", "substrate_atoms": 140, "positions_from_the_learned_potential_A": [[3.25, 6.97, 6.64], [2.53, 1.66, 6.66], [0.02, 3.23, 6.79], [3.18, 3.46, 6.72], [4.55, 8.26, 6.84], [1.62, 7.9, 7.24], [1.47, 4.22, 7.63], [1.49, 9.77, 7.83], [1.43, 0.59, 7.76], [4.22, 1.32, 7.61], [4.57, 2.93, 7.53], [0.21, 5.77, 8.22], [2.75, 5.82, 8.13], [4.5, 8.8, 8.33], [1.42, 6.79, 8.45], [5.77, 9.73, 8.78], [3.22, 9.75, 8.72], [1.44, 1.35, 9.19], [1.53, 3.0, 9.16], [4.5, 3.53, 9.1], [4.48, 5.64, 9.34], [4.41, 0.2, 9.33], [4.45, 7.68, 9.56], [1.48, 7.47, 9.93], [0.12, 1.09, 10.12], [2.73, 1.02, 10.15], [2.99, 8.73, 10.58], [3.01, 3.1, 10.54], [5.94, 3.15, 10.55], [5.92, 8.72, 10.61], [5.76, 5.19, 11.07], [3.17, 5.18, 11.05], [4.45, 10.01, 11.2], [1.48, 9.77, 11.55], [1.49, 6.16, 11.7], [1.49, 0.61, 11.8], [1.49, 2.76, 11.97], [4.46, 3.19, 12.0], [4.46, 4.85, 12.01], [0.19, 7.77, 12.46], [2.78, 7.77, 12.46], [4.46, 10.73, 12.64], [1.49, 8.71, 12.81], [5.75, 0.5, 12.98], [3.16, 0.5, 12.98], [1.49, 3.42, 13.44], [1.49, 5.08, 13.44], [4.46, 5.51, 13.48], [4.46, 7.65, 13.65], [4.46, 2.1, 13.72], [4.46, 9.67, 13.91], [1.49, 9.42, 14.27], [0.19, 3.09, 14.39], [2.78, 3.09, 14.39], [2.97, 10.72, 14.87], [2.97, 5.14, 14.87], [0.0, 5.14, 14.87], [0.0, 10.72, 14.87], [5.75, 7.19, 15.35], [3.16, 7.19, 15.35], [4.46, 0.86, 15.47], [1.49, 0.61, 15.83], [1.49, 8.18, 16.02], [1.49, 2.62, 16.09], [1.49, 4.77, 16.26], [4.46, 5.2, 16.29], [4.46, 6.86, 16.3], [0.19, 9.78, 16.76], [2.78, 9.78, 16.76], [4.46, 1.57, 16.93], [1.49, 10.72, 17.1], [5.75, 2.51, 17.28], [3.16, 2.51, 17.28], [1.49, 5.43, 17.73], [1.49, 7.09, 17.74], [4.46, 7.52, 17.77], [4.46, 9.66, 17.94], [4.46, 4.11, 18.01], [4.46, 0.51, 18.2], [1.49, 0.26, 18.56], [0.19, 5.1, 18.68], [2.78, 5.1, 18.68], [2.97, 1.56, 19.16], [2.97, 7.15, 19.16], [0.0, 7.15, 19.16], [0.0, 1.56, 19.16], [5.75, 9.2, 19.64], [3.16, 9.2, 19.64], [4.46, 2.87, 19.77], [1.49, 2.62, 20.12], [1.49, 10.19, 20.31], [1.49, 4.63, 20.38], [1.49, 6.78, 20.55], [4.46, 7.21, 20.59], [4.46, 8.87, 20.59], [0.19, 0.62, 21.05], [2.78, 0.62, 21.05], [4.46, 3.58, 21.22], [1.49, 1.56, 21.4], [5.75, 4.52, 21.57], [3.16, 4.52, 21.57], [1.49, 7.44, 22.03], [1.49, 9.1, 22.03], [4.45, 9.53, 22.05], [4.46, 0.49, 22.24], [4.46, 6.13, 22.34], [4.46, 2.52, 22.48], [1.49, 2.28, 22.83], [0.19, 7.1, 22.98], [2.79, 7.1, 22.96], [2.98, 3.58, 23.44], [2.96, 9.16, 23.47], [0.01, 9.18, 23.45], [0.01, 3.57, 23.44], [5.74, 0.06, 23.88], [3.17, 0.05, 23.92], [4.47, 4.82, 24.16], [1.49, 4.62, 24.41], [1.48, 0.95, 24.61], [1.51, 6.65, 24.74], [1.47, 8.77, 24.84], [4.47, 9.25, 24.83], [4.47, 10.9, 24.88], [0.21, 2.58, 25.28], [2.79, 2.59, 25.3], [4.41, 5.52, 25.64], [1.49, 3.52, 25.64], [5.75, 6.43, 26.02], [3.2, 6.55, 25.82], [1.49, 9.45, 26.34], [1.41, 11.07, 26.29], [4.53, 0.46, 26.31], [4.47, 2.44, 26.3], [4.47, 8.13, 26.45], [4.49, 4.41, 26.89], [1.46, 4.1, 27.12], [0.13, 9.08, 27.19], [2.83, 8.98, 27.12], [5.87, 11.04, 27.61], [0.18, 5.42, 27.71], [5.8, 0.76, 50.96], [4.14, 4.73, 50.72], [1.52, 2.38, 50.72], [2.83, 6.34, 49.23], [5.79, 3.55, 49.15], [1.35, 4.97, 47.67], [4.31, 2.13, 47.67], [5.79, 6.34, 46.18], [2.82, 3.55, 46.18], [4.31, 4.94, 44.68], [1.34, 2.15, 44.68], [2.82, 0.75, 43.17], [5.79, 3.55, 43.17], [1.34, 4.94, 41.67], [4.31, 2.15, 41.67], [5.79, 0.75, 40.17], [2.82, 3.55, 40.17], [4.31, 4.94, 38.66], [1.34, 2.15, 38.66], [2.82, 6.34, 37.16], [5.79, 3.55, 37.16], [1.34, 4.94, 35.65], [4.31, 2.15, 35.65], [5.79, 0.75, 34.15], [2.82, 3.55, 34.15], [4.39, 4.82, 32.66], [1.36, 2.16, 32.63], [2.92, 0.91, 31.07], [5.81, 3.41, 31.05], [1.22, 5.23, 29.91], [4.44, 2.07, 29.32], [2.99, 3.99, 28.7], [5.8, 6.35, 50.96], [4.14, 10.32, 50.72], [1.52, 7.97, 50.72], [2.83, 0.76, 49.23], [5.79, 9.14, 49.15], [1.35, 10.55, 47.67], [4.31, 7.71, 47.67], [5.79, 0.75, 46.18], [2.82, 9.13, 46.18], [4.31, 10.53, 44.68], [1.34, 7.74, 44.68], [2.82, 6.34, 43.17], [5.79, 9.13, 43.17], [1.34, 10.53, 41.67], [4.31, 7.74, 41.67], [5.79, 6.34, 40.17], [2.82, 9.13, 40.17], [4.31, 10.53, 38.66], [1.34, 7.74, 38.66], [2.82, 0.75, 37.16], [5.79, 9.13, 37.16], [1.34, 10.53, 35.65], [4.31, 7.74, 35.65], [5.79, 6.34, 34.15], [2.82, 9.13, 34.15], [4.26, 10.56, 32.6], [1.32, 7.78, 32.68], [2.95, 6.39, 31.38], [5.69, 9.05, 31.15], [1.08, 10.78, 29.84], [4.45, 7.44, 29.63], [2.63, 9.03, 29.24]], "relaxed_positions_A": [[3.25, 6.97, 6.64], [2.53, 1.66, 6.66], [0.02, 3.23, 6.79], [3.18, 3.46, 6.72], [4.55, 8.26, 6.84], [1.62, 7.9, 7.24], [1.47, 4.22, 7.63], [1.49, 9.77, 7.83], [1.43, 0.59, 7.76], [4.22, 1.32, 7.61], [4.57, 2.93, 7.53], [0.21, 5.77, 8.22], [2.75, 5.82, 8.13], [4.5, 8.8, 8.33], [1.42, 6.79, 8.45], [5.77, 9.73, 8.78], [3.22, 9.75, 8.72], [1.44, 1.35, 9.19], [1.53, 3.0, 9.16], [4.5, 3.53, 9.1], [4.48, 5.64, 9.34], [4.41, 0.2, 9.33], [4.45, 7.68, 9.56], [1.48, 7.47, 9.93], [0.12, 1.09, 10.12], [2.73, 1.02, 10.15], [2.99, 8.73, 10.58], [3.01, 3.1, 10.54], [5.94, 3.15, 10.55], [5.92, 8.72, 10.61], [5.76, 5.19, 11.07], [3.17, 5.18, 11.05], [4.45, 10.01, 11.2], [1.48, 9.77, 11.55], [1.49, 6.16, 11.7], [1.49, 0.61, 11.8], [1.49, 2.76, 11.97], [4.46, 3.19, 12.0], [4.46, 4.85, 12.01], [0.19, 7.77, 12.46], [2.78, 7.77, 12.46], [4.46, 10.73, 12.64], [1.49, 8.71, 12.81], [5.75, 0.5, 12.98], [3.16, 0.5, 12.98], [1.49, 3.42, 13.44], [1.49, 5.08, 13.44], [4.46, 5.51, 13.48], [4.46, 7.65, 13.65], [4.46, 2.1, 13.72], [4.46, 9.67, 13.91], [1.49, 9.42, 14.27], [0.19, 3.09, 14.39], [2.78, 3.09, 14.39], [2.97, 10.72, 14.87], [2.97, 5.14, 14.87], [0.0, 5.14, 14.87], [0.0, 10.72, 14.87], [5.75, 7.19, 15.35], [3.16, 7.19, 15.35], [4.46, 0.86, 15.47], [1.49, 0.61, 15.83], [1.49, 8.18, 16.02], [1.49, 2.62, 16.09], [1.49, 4.77, 16.26], [4.46, 5.2, 16.29], [4.46, 6.86, 16.3], [0.19, 9.78, 16.76], [2.78, 9.78, 16.76], [4.46, 1.57, 16.93], [1.49, 10.72, 17.1], [5.75, 2.51, 17.28], [3.16, 2.51, 17.28], [1.49, 5.43, 17.73], [1.49, 7.09, 17.74], [4.46, 7.52, 17.77], [4.46, 9.66, 17.94], [4.46, 4.11, 18.01], [4.46, 0.51, 18.2], [1.49, 0.26, 18.56], [0.19, 5.1, 18.68], [2.78, 5.1, 18.68], [2.97, 1.56, 19.16], [2.97, 7.15, 19.16], [0.0, 7.15, 19.16], [0.0, 1.56, 19.16], [5.75, 9.2, 19.64], [3.16, 9.2, 19.64], [4.46, 2.87, 19.77], [1.49, 2.62, 20.12], [1.49, 10.19, 20.31], [1.49, 4.63, 20.38], [1.49, 6.78, 20.55], [4.46, 7.21, 20.59], [4.46, 8.87, 20.59], [0.19, 0.62, 21.05], [2.78, 0.62, 21.05], [4.46, 3.58, 21.22], [1.49, 1.56, 21.4], [5.75, 4.52, 21.57], [3.16, 4.52, 21.57], [1.49, 7.44, 22.03], [1.49, 9.1, 22.03], [4.45, 9.53, 22.06], [4.46, 0.5, 22.23], [4.46, 6.14, 22.32], [4.46, 2.52, 22.49], [1.49, 2.27, 22.84], [0.2, 7.1, 22.99], [2.78, 7.1, 22.97], [2.97, 3.58, 23.43], [2.97, 9.16, 23.46], [0.02, 9.18, 23.45], [0.01, 3.58, 23.43], [5.74, 0.05, 23.89], [3.16, 0.05, 23.94], [4.47, 4.81, 24.19], [1.49, 4.62, 24.43], [1.48, 0.95, 24.61], [1.51, 6.65, 24.72], [1.48, 8.77, 24.85], [4.47, 9.25, 24.84], [4.47, 10.9, 24.88], [0.21, 2.58, 25.29], [2.79, 2.59, 25.3], [4.4, 5.52, 25.65], [1.5, 3.51, 25.65], [5.75, 6.43, 26.03], [3.19, 6.54, 25.85], [1.51, 9.44, 26.35], [1.41, 11.07, 26.31], [4.52, 0.46, 26.33], [4.47, 2.44, 26.28], [4.48, 8.12, 26.45], [4.49, 4.4, 26.92], [1.46, 4.07, 27.14], [0.15, 9.06, 27.23], [2.84, 8.98, 27.14], [5.86, 11.02, 27.62], [0.19, 5.4, 27.69], [5.78, 0.81, 51.03], [4.11, 4.78, 50.8], [1.5, 2.43, 50.8], [2.8, 6.39, 49.31], [5.77, 3.6, 49.23], [1.32, 5.01, 47.75], [4.28, 2.17, 47.75], [5.77, 6.38, 46.26], [2.8, 3.59, 46.26], [4.29, 4.99, 44.76], [1.32, 2.2, 44.76], [2.8, 0.8, 43.25], [5.77, 3.59, 43.25], [1.32, 4.99, 41.75], [4.29, 2.2, 41.75], [5.77, 0.8, 40.24], [2.8, 3.59, 40.24], [4.29, 4.99, 38.74], [1.32, 2.2, 38.74], [2.8, 6.38, 37.23], [5.77, 3.59, 37.23], [1.32, 4.99, 35.73], [4.29, 2.2, 35.73], [5.77, 0.8, 34.22], [2.8, 3.59, 34.22], [4.38, 4.86, 32.75], [1.33, 2.2, 32.71], [2.88, 0.95, 31.13], [5.79, 3.47, 31.1], [1.22, 5.27, 29.93], [4.41, 2.11, 29.42], [3.0, 4.02, 28.69], [5.78, 6.4, 51.03], [4.11, 10.36, 50.8], [1.5, 8.01, 50.8], [2.8, 0.8, 49.31], [5.77, 9.18, 49.23], [1.32, 10.6, 47.75], [4.28, 7.76, 47.75], [5.77, 0.8, 46.26], [2.8, 9.18, 46.26], [4.29, 10.57, 44.76], [1.32, 7.78, 44.76], [2.8, 6.38, 43.25], [5.77, 9.18, 43.25], [1.32, 10.57, 41.75], [4.29, 7.78, 41.75], [5.77, 6.38, 40.24], [2.8, 9.18, 40.24], [4.29, 10.57, 38.74], [1.32, 7.78, 38.74], [2.8, 0.8, 37.23], [5.77, 9.18, 37.23], [1.32, 10.57, 35.73], [4.29, 7.78, 35.73], [5.77, 6.38, 34.22], [2.8, 9.18, 34.22], [4.23, 10.61, 32.7], [1.3, 7.82, 32.77], [2.92, 6.41, 31.45], [5.67, 9.11, 31.24], [1.06, 10.81, 29.89], [4.42, 7.5, 29.74], [2.57, 9.03, 29.24]], "largest_force_eV_per_A": 0.048}, "notes_on_the_results": {"warnings": ["Mg₂SiO₄'s bare levels, and so the dipole, are those of its partly filled plane, and may be far from a real surface's. So may the line-up, where the crystals hardly bond.", "CdS's bare levels, and so the dipole, are those of its partly filled plane, and may be far from a real surface's. So may the line-up, where the crystals hardly bond.", "Alone, the slab of CdS has rearranged, moving an atom of Cd by 1.3 Å, much as in the joined cell. Its bare levels are that slab's, and the work is measured against it."]}, "run_times": ["structure search with the learned potential PET-MAD and D3 (204 atoms): 567 s on 16 vCPUs (AMD EPYC).", "r²SCAN+rVV10 potentials and edges of a bulk crystal in our DFT code, 2 runs (2 to 28 atoms): 7 to 13 s each on 16 vCPUs (Intel Xeon).", "HSE06 band edges of a bulk crystal in our DFT code, 2 runs (2 to 28 atoms): 7 to 14 s each on 16 vCPUs (Intel Xeon).", "r²SCAN+rVV10 relaxation of a slab in our DFT code, 5 runs (64 to 204 atoms): 51 to 1,509 s each on 16 vCPUs (AMD EPYC, Intel Xeon).", "r²SCAN+rVV10 single point of a slab in our DFT code, 5 runs (64 to 204 atoms): 39 to 279 s each on 16 vCPUs (AMD EPYC, Intel Xeon)."]}